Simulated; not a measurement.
{"material": "P2₁/c MoO₂(10-1) on P6₃/m Si₃N₄(10-10)", "family": "metals on semiconductors and insulators", "design": {"substrate": "Si3N4", "film": "MoO2", "fit": 1}, "method": "One abrupt interface between two stoichiometric slabs in vacuum, at 0 K, with the film strained to the substrate. Indices are on the axes of each space group's standard setting. Each crystal was relaxed beforehand in r²SCAN+rVV10 in VASP. The learned potential PET-MAD ranked its faces and endings, and with D3 chose the arrangement, and but for magnetic metals and some other magnets set the film's thinning and inner displacements and each slab's far face, which DFT holds as they are. r²SCAN+rVV10 in our DFT code (PAW, 480 eV, dipole correction) relaxed up to 6 Å on each side of the interface, and the same atoms of each slab alone, for up to three pairs of endings. The values are those of the pair with the highest work of separation less the cost of its two cuts, which is the potential's less what the bare slabs gain in DFT. Band edges are those of the unstrained bulk crystals in HSE06, plus any spin–orbit shift from r²SCAN in VASP, lined up by the atoms' potentials in each slab's middle, and followed to the interface along any field there.", "check_against_measurements": {"summary": "The barriers were compared with published measurements on 249 pairs, whatever face was measured and with a pair's two barriers related by its measured gap, and were 0.45 eV off for electrons and 0.53 for holes (root mean square), with the largest misses on wide gaps. Their differences between two substrates under one metal beat predicting none, though for electrons only narrowly without the gaps of over 5 eV, but those between two metals on one substrate didn't: they were 0.44 eV off against 0.38, though 70% of those measured at 0.2 eV or more had the right sign. The works were compared with those of 62 pairs, mostly from liquid drops on ceramics or glass and then raised by 28% (the median by which the solid metals' calculated surface energies exceed their liquids' measured surface tensions), and were 0.76 J/m² too high on average, most of all on nitrides, SiC and diamond, and their differences were worse than predicting none (1.04 against 0.54 J/m²). The dipole is unchecked. Where two metals' barriers were calculated to differ by 0.65 eV or more, the measured difference was typically a third of that, so a ranking of metals is the calculation's, and may not hold in real contacts. The 25 electron barriers that were calculated at 0.6 eV or less, with 1.5 eV or more for holes, were 0.5 eV too low on average. About a fifth of the library was added after this comparison: most of its magnets, ordered alloys and semimetals, every crystal of over 24 atoms, and those with Pr, Nd or a noble gas. Eleven electron barriers with those metals, seven of them Cr's, were then 0.77 eV off, or 0.43 without Cr on BN, which was 2.2 eV too low. Three more were stopped unfinished.", "properties": {"electron barrier": {"bar": "missed, with an error in a change of substrate of 0.63 eV, against a bar of 0.40 and 1.31 for predicting no change", "least_change_taken_as_resolved": "0.65 eV"}, "hole barrier": {"bar": "missed, with an error in a change of substrate of 0.80 eV, against a bar of 0.40 and 1.71 for predicting no change", "least_change_taken_as_resolved": "0.8 eV"}}, "failed": {"a barrier's change between two metals on one substrate": "an error of 0.44 eV, against a bar of 0.40 and 0.38 for predicting no change", "work of separation": "an error in a change of 1.04 J/m², against a bar of 0.45 and 0.54 for predicting no change"}}, "known_limit": "Against measurements of liquid metals on crystals with a gap, this method's works of separation did worse than predicting no change. They are those of ideal, clean faces, and can be many times the measured ones, above all on diamond, SiC and nitrides.", "warnings": ["MoO₂ is taken to have no magnetic order, and so has no spin here, whether or not r²SCAN would give it a moment.", "Nothing tests how far the two crystals would react in time, or whether this interface could be grown. Other faces, endings or oxygen contents can give very different values."], "caution": "Some of these results are doubtful; see the notes after them.", "substrate": {"formula": "Si3N4", "space_group": "P6_3/m", "lattice_lengths_A": [7.597, 7.597, 2.903], "face": "(10-10)", "cells_in_the_ending": 1, "outer_planes_before_relaxing": "Si, N₃ at 0.6 Å, Si at 1.1 Å, Si at 1.5 Å", "on_the_relaxed_bare_face": "each element's outermost atom lies at a depth of 0.0 Å for N and 0.1 Å for Si", "hse06_gap_eV": 5.79, "r2scan_rvv10_gap_without_spin_orbit_coupling_eV": 4.97, "spin_orbit_coupling_included": false, "bare_ionisation_energy_eV": 7.54, "bare_electron_affinity_eV": 1.75}, "film": {"formula": "MoO2", "space_group": "P2_1/c", "lattice_lengths_A": [5.534, 4.865, 5.636], "face": "(10-1)", "cells_in_the_ending": 1, "outer_planes_before_relaxing": "O₂, Mo₂ at 1.1 Å, O₂ at 2.2 Å, O₂ at 2.5 Å (the cut goes through a plane of O₃, and leaves it partly filled, with O₂)", "on_the_relaxed_bare_face": "each element's outermost atom lies at a depth of 0.0 Å for O and 1.2 Å for Mo", "note": "The lattice lengths are the unstrained crystal's, and the bare levels the strained film's.", "bare_work_function_eV": 4.75}, "fit": "3 cells of MoO₂(10-1) on 4 of Si₃N₄(10-10), with [101] along [0001], in 88.2 Å² and 258 atoms; the film is strained by +4.2% and +4.1% in the plane and −5.4% along its normal", "values": {"electron_barrier_eV": 4.28, "hole_barrier_eV": 1.51, "work_of_separation_J_per_m2": 1.81, "shortest_distance_across_A": 1.67, "interface_dipole_eV": -1.28}, "standard_errors": {"electron_barrier_eV": 0.07, "hole_barrier_eV": 0.07, "interface_dipole_eV": 0.07}, "definitions": {"electron_barrier_eV": "The substrate's conduction edge less the Fermi level.", "hole_barrier_eV": "The Fermi level less the substrate's valence edge.", "work_of_separation_J_per_m2": "The energy to part the interface into two relaxed slabs, with the film still strained.", "shortest_distance_across_A": "The shortest distance between an atom of the substrate and one of the film.", "interface_dipole_eV": "How far joining raises the film's levels against the substrate's, from where a common vacuum level puts them.", "standard_errors": "Rough allowances for tied endings, a field in a slab, charge in r²SCAN's bands or a semimetal's gap on the k-mesh. They aren't statistical, and leave out the method's own error."}, "search": ["the learned potential PET-MAD, with D3's dispersion, relaxed 32 placings, and has a work of separation of 1.56 J/m² for this one", "Si₃N₄ ends, before relaxing and in one cell of its face, in Si, N₃ at 0.6 Å, Si at 1.1 Å, Si at 1.5 Å", "MoO₂ ends, before relaxing and in one cell of its face, in O₂, Mo₂ at 1.1 Å, O₂ at 2.2 Å, O₂ at 2.5 Å (the cut goes through a plane of O₃, and leaves it partly filled, with O₂)"], "other_endings": [], "bonding": "shortest distance across 1.67 Å (O–Si, the film's atom first); contacts within 1.17 times their covalent radii and 0.7 Å of both atoms' shortest: O–Si 4.5 per nm² at 1.67–1.68 Å, Mo–N 4.5 per nm² at 2.10–2.46 Å, Mo–Si 1.1 per nm² at 2.78 Å", "structure": {"cell_A": [[5.805, 0.0, 0.0], [0.0, 15.194, 0.0], [0.0, 0.0, 44.8]], "symbols": "Si N N N Si Si N N Si Si N N N Si Si N N N Si Si N N Si Si N N N Si Si N N N Si Si N N Si Si N N N Si Si N N N Si Si N N Si Si N N N Si Si N N N Si Si N N Si Si N N N Si Si N N N Si Si N N Si Si N N N Si Si N N N Si Si N N Si Si N N N Si Si N N N Si Si N N Si Si N N N Si Si N N N Si Si N N Si Si N N N Si Si N N N Si Si N N Si Si N N N Si Si N N N Si Si N N Si Si N N N Si Si N N N Si Si N N Si Si N N N Si O O Mo Mo O O O O Mo Mo O O O O Mo Mo O O O O Mo Mo O O O O Mo Mo O O O O Mo Mo O O O O Mo Mo O O O O Mo Mo O O O O Mo Mo O O O O Mo Mo O O O O Mo Mo O O O O Mo Mo O O O O Mo Mo O O O O Mo Mo O O O O Mo Mo O O", "substrate_atoms": 168, "positions_from_the_learned_potential_A": [[0.72, 7.37, 7.27], [2.18, 3.79, 7.09], [2.18, 6.57, 7.21], [0.73, 1.39, 7.39], [2.18, 2.33, 7.8], [2.18, 5.01, 8.16], [0.73, 5.27, 9.12], [2.18, 2.35, 9.55], [0.73, 2.41, 10.5], [0.72, 5.4, 10.86], [2.18, 6.23, 11.3], [0.73, 1.01, 11.51], [0.73, 3.8, 11.52], [2.18, 0.22, 12.01], [0.73, 3.58, 13.24], [2.18, 7.6, 13.72], [2.18, 2.78, 13.74], [0.73, 5.17, 13.94], [2.18, 6.0, 14.39], [2.18, 1.38, 14.76], [0.73, 1.41, 15.71], [2.18, 6.19, 16.11], [0.73, 6.22, 17.06], [0.73, 1.59, 17.44], [2.18, 2.43, 17.89], [0.73, 4.82, 18.09], [0.73, 0.0, 18.11], [2.18, 4.01, 18.59], [0.73, 7.38, 19.82], [2.18, 3.82, 20.28], [2.18, 6.58, 20.32], [0.7, 1.39, 20.46], [2.16, 2.22, 20.9], [2.18, 5.18, 21.35], [0.76, 5.28, 22.31], [2.16, 2.41, 22.58], [0.68, 2.32, 23.47], [0.71, 5.13, 24.07], [2.22, 5.98, 24.83], [0.72, 0.64, 24.03], [0.55, 3.57, 24.53], [2.14, 15.13, 24.65], [0.72, 14.96, 7.27], [2.18, 11.39, 7.09], [2.18, 14.16, 7.21], [0.73, 8.99, 7.39], [2.18, 9.93, 7.8], [2.18, 12.61, 8.16], [0.73, 12.87, 9.12], [2.18, 9.95, 9.55], [0.73, 10.01, 10.5], [0.72, 13.0, 10.86], [2.18, 13.83, 11.3], [0.73, 8.61, 11.51], [0.73, 11.4, 11.52], [2.18, 7.81, 12.01], [0.73, 11.18, 13.24], [2.18, 15.19, 13.72], [2.18, 10.37, 13.74], [0.73, 12.77, 13.94], [2.18, 13.6, 14.39], [2.18, 8.97, 14.76], [0.73, 9.0, 15.71], [2.18, 13.79, 16.11], [0.73, 13.82, 17.06], [0.73, 9.19, 17.44], [2.18, 10.03, 17.89], [0.73, 12.42, 18.09], [0.73, 7.6, 18.11], [2.18, 11.61, 18.59], [0.73, 14.98, 19.82], [2.18, 11.42, 20.29], [2.17, 14.18, 20.39], [0.74, 8.98, 20.49], [2.18, 9.83, 20.92], [2.17, 12.74, 21.42], [0.72, 12.69, 22.39], [2.19, 10.11, 22.62], [0.75, 9.91, 23.56], [0.72, 12.56, 24.18], [2.17, 13.42, 24.58], [0.78, 8.24, 24.01], [0.71, 10.98, 24.9], [2.19, 7.78, 24.85], [3.63, 7.37, 7.27], [5.08, 3.79, 7.09], [5.08, 6.57, 7.21], [3.63, 1.39, 7.39], [5.08, 2.33, 7.8], [5.08, 5.01, 8.16], [3.63, 5.27, 9.12], [5.08, 2.35, 9.55], [3.63, 2.41, 10.5], [3.63, 5.4, 10.86], [5.08, 6.23, 11.3], [3.63, 1.01, 11.51], [3.63, 3.8, 11.52], [5.08, 0.22, 12.01], [3.63, 3.58, 13.24], [5.08, 7.6, 13.72], [5.08, 2.78, 13.74], [3.63, 5.17, 13.94], [5.08, 6.0, 14.39], [5.08, 1.38, 14.76], [3.63, 1.41, 15.71], [5.08, 6.19, 16.11], [3.63, 6.22, 17.06], [3.63, 1.59, 17.44], [5.08, 2.43, 17.89], [3.63, 4.82, 18.09], [3.63, 0.0, 18.11], [5.08, 4.01, 18.59], [3.63, 7.38, 19.82], [5.08, 3.83, 20.29], [5.08, 6.59, 20.33], [3.6, 1.4, 20.43], [5.05, 2.22, 20.9], [5.11, 5.2, 21.36], [3.63, 5.24, 22.3], [5.0, 2.39, 22.59], [3.57, 2.37, 23.56], [3.65, 5.23, 24.01], [5.1, 6.05, 24.52], [3.58, 0.69, 24.15], [3.49, 3.68, 24.71], [5.07, 15.16, 24.59], [3.63, 14.96, 7.27], [5.08, 11.39, 7.09], [5.08, 14.16, 7.21], [3.63, 8.99, 7.39], [5.08, 9.93, 7.8], [5.08, 12.61, 8.16], [3.63, 12.87, 9.12], [5.08, 9.95, 9.55], [3.63, 10.01, 10.5], [3.63, 13.0, 10.86], [5.08, 13.83, 11.3], [3.63, 8.61, 11.51], [3.63, 11.4, 11.52], [5.08, 7.81, 12.01], [3.63, 11.18, 13.24], [5.08, 15.19, 13.72], [5.08, 10.37, 13.74], [3.63, 12.77, 13.94], [5.08, 13.6, 14.39], [5.08, 8.97, 14.76], [3.63, 9.0, 15.71], [5.08, 13.79, 16.11], [3.63, 13.82, 17.06], [3.63, 9.19, 17.44], [5.08, 10.03, 17.89], [3.63, 12.42, 18.09], [3.63, 7.6, 18.11], [5.08, 11.61, 18.59], [3.63, 14.98, 19.82], [5.08, 11.41, 20.29], [5.08, 14.17, 20.38], [3.63, 8.98, 20.5], [5.09, 9.81, 20.92], [5.08, 12.74, 21.41], [3.63, 12.7, 22.39], [5.09, 10.05, 22.63], [3.63, 9.9, 23.54], [3.63, 12.57, 24.18], [5.07, 13.45, 24.61], [3.61, 8.24, 24.02], [3.66, 10.98, 24.89], [5.1, 7.73, 24.66], [4.82, 0.06, 37.71], [2.05, 0.64, 37.33], [0.44, 0.04, 36.44], [3.56, 0.12, 36.26], [2.01, 14.16, 35.56], [4.98, 14.12, 35.38], [0.53, 1.51, 35.26], [3.58, 1.6, 35.11], [1.87, 12.7, 34.16], [5.13, 2.51, 34.02], [3.46, 13.61, 33.18], [0.68, 13.75, 33.01], [2.05, 1.05, 32.97], [5.04, 0.96, 32.78], [3.37, 15.16, 31.91], [0.83, 0.07, 31.73], [4.96, 14.2, 30.8], [2.16, 14.11, 30.67], [3.53, 1.55, 30.81], [0.65, 1.71, 30.67], [4.84, 12.61, 29.52], [2.3, 2.53, 29.64], [0.65, 13.54, 28.44], [3.61, 13.64, 28.27], [5.06, 1.09, 28.62], [2.14, 0.85, 28.62], [0.59, 0.01, 27.68], [3.72, 0.14, 27.59], [2.09, 0.17, 26.32], [5.12, 0.43, 26.21], [4.82, 5.13, 37.71], [2.05, 5.71, 37.33], [0.44, 5.11, 36.44], [3.56, 5.18, 36.26], [2.01, 4.03, 35.56], [4.98, 3.99, 35.38], [0.53, 6.58, 35.26], [3.58, 6.66, 35.11], [1.87, 2.57, 34.16], [5.13, 7.58, 34.02], [3.46, 3.48, 33.18], [0.68, 3.62, 33.01], [2.05, 6.12, 32.97], [5.04, 6.02, 32.78], [3.37, 5.03, 31.91], [0.83, 5.13, 31.73], [4.95, 4.22, 30.91], [2.16, 4.07, 30.74], [3.54, 6.58, 30.59], [0.82, 6.72, 30.52], [4.79, 2.68, 29.76], [2.34, 7.62, 29.39], [0.61, 3.5, 28.88], [3.51, 3.42, 28.38], [5.3, 6.29, 28.46], [2.19, 6.1, 28.07], [0.65, 4.9, 27.64], [3.02, 4.5, 26.57], [1.59, 3.42, 26.67], [4.93, 4.67, 26.71], [4.82, 10.19, 37.71], [2.05, 10.77, 37.33], [0.44, 10.17, 36.44], [3.56, 10.25, 36.26], [2.01, 9.09, 35.56], [4.98, 9.06, 35.38], [0.53, 11.64, 35.26], [3.58, 11.72, 35.11], [1.87, 7.63, 34.16], [5.13, 12.64, 34.02], [3.46, 8.54, 33.18], [0.68, 8.69, 33.01], [2.05, 11.18, 32.97], [5.04, 11.09, 32.78], [3.37, 10.1, 31.91], [0.83, 10.2, 31.73], [5.0, 9.2, 30.89], [2.16, 9.09, 30.69], [3.54, 11.5, 30.54], [0.71, 11.65, 30.36], [4.9, 7.7, 29.53], [2.32, 12.51, 29.35], [0.66, 8.73, 28.5], [3.67, 8.76, 28.38], [5.05, 11.25, 27.91], [2.21, 11.12, 27.77], [0.54, 10.02, 26.96], [3.83, 10.07, 26.85], [2.18, 8.8, 26.19], [5.1, 8.64, 26.09]], "relaxed_positions_A": [[0.72, 7.37, 7.27], [2.18, 3.79, 7.09], [2.18, 6.57, 7.21], [0.73, 1.39, 7.39], [2.18, 2.33, 7.8], [2.18, 5.01, 8.16], [0.73, 5.27, 9.12], [2.18, 2.35, 9.55], [0.73, 2.41, 10.5], [0.72, 5.4, 10.86], [2.18, 6.23, 11.3], [0.73, 1.01, 11.51], [0.73, 3.8, 11.52], [2.18, 0.22, 12.01], [0.73, 3.58, 13.24], [2.18, 7.6, 13.72], [2.18, 2.78, 13.74], [0.73, 5.17, 13.94], [2.18, 6.0, 14.39], [2.18, 1.38, 14.76], [0.73, 1.41, 15.71], [2.18, 6.19, 16.11], [0.73, 6.22, 17.06], [0.73, 1.59, 17.44], [2.18, 2.43, 17.89], [0.73, 4.82, 18.09], [0.73, 0.0, 18.11], [2.18, 4.01, 18.59], [0.73, 7.38, 19.82], [2.18, 3.82, 20.29], [2.18, 6.58, 20.32], [0.7, 1.39, 20.46], [2.16, 2.22, 20.9], [2.18, 5.18, 21.35], [0.76, 5.26, 22.32], [2.16, 2.42, 22.6], [0.68, 2.34, 23.49], [0.71, 5.13, 24.08], [2.21, 5.97, 24.85], [0.7, 0.65, 24.04], [0.58, 3.57, 24.58], [2.14, 15.14, 24.62], [0.72, 14.96, 7.27], [2.18, 11.39, 7.09], [2.18, 14.16, 7.21], [0.73, 8.99, 7.39], [2.18, 9.93, 7.8], [2.18, 12.61, 8.16], [0.73, 12.87, 9.12], [2.18, 9.95, 9.55], [0.73, 10.01, 10.5], [0.72, 13.0, 10.86], [2.18, 13.83, 11.3], [0.73, 8.61, 11.51], [0.73, 11.4, 11.52], [2.18, 7.81, 12.01], [0.73, 11.18, 13.24], [2.18, 15.19, 13.72], [2.18, 10.37, 13.74], [0.73, 12.77, 13.94], [2.18, 13.6, 14.39], [2.18, 8.97, 14.76], [0.73, 9.0, 15.71], [2.18, 13.79, 16.11], [0.73, 13.82, 17.06], [0.73, 9.19, 17.44], [2.18, 10.03, 17.89], [0.73, 12.42, 18.09], [0.73, 7.6, 18.11], [2.18, 11.61, 18.59], [0.73, 14.98, 19.82], [2.18, 11.42, 20.29], [2.18, 14.18, 20.39], [0.73, 8.98, 20.48], [2.18, 9.83, 20.92], [2.17, 12.75, 21.43], [0.72, 12.71, 22.41], [2.19, 10.09, 22.62], [0.75, 9.91, 23.55], [0.71, 12.56, 24.2], [2.17, 13.43, 24.62], [0.79, 8.24, 24.02], [0.71, 10.98, 24.89], [2.19, 7.77, 24.85], [3.63, 7.37, 7.27], [5.08, 3.79, 7.09], [5.08, 6.57, 7.21], [3.63, 1.39, 7.39], [5.08, 2.33, 7.8], [5.08, 5.01, 8.16], [3.63, 5.27, 9.12], [5.08, 2.35, 9.55], [3.63, 2.41, 10.5], [3.63, 5.4, 10.86], [5.08, 6.23, 11.3], [3.63, 1.01, 11.51], [3.63, 3.8, 11.52], [5.08, 0.22, 12.01], [3.63, 3.58, 13.24], [5.08, 7.6, 13.72], [5.08, 2.78, 13.74], [3.63, 5.17, 13.94], [5.08, 6.0, 14.39], [5.08, 1.38, 14.76], [3.63, 1.41, 15.71], [5.08, 6.19, 16.11], [3.63, 6.22, 17.06], [3.63, 1.59, 17.44], [5.08, 2.43, 17.89], [3.63, 4.82, 18.09], [3.63, 0.0, 18.11], [5.08, 4.01, 18.59], [3.63, 7.38, 19.82], [5.08, 3.83, 20.29], [5.08, 6.59, 20.33], [3.61, 1.4, 20.43], [5.05, 2.22, 20.9], [5.1, 5.2, 21.37], [3.63, 5.23, 22.31], [5.01, 2.42, 22.6], [3.58, 2.38, 23.57], [3.66, 5.23, 24.03], [5.1, 6.05, 24.52], [3.6, 0.71, 24.16], [3.49, 3.67, 24.74], [5.07, 15.16, 24.62], [3.63, 14.96, 7.27], [5.08, 11.39, 7.09], [5.08, 14.16, 7.21], [3.63, 8.99, 7.39], [5.08, 9.93, 7.8], [5.08, 12.61, 8.16], [3.63, 12.87, 9.12], [5.08, 9.95, 9.55], [3.63, 10.01, 10.5], [3.63, 13.0, 10.86], [5.08, 13.83, 11.3], [3.63, 8.61, 11.51], [3.63, 11.4, 11.52], [5.08, 7.81, 12.01], [3.63, 11.18, 13.24], [5.08, 15.19, 13.72], [5.08, 10.37, 13.74], [3.63, 12.77, 13.94], [5.08, 13.6, 14.39], [5.08, 8.97, 14.76], [3.63, 9.0, 15.71], [5.08, 13.79, 16.11], [3.63, 13.82, 17.06], [3.63, 9.19, 17.44], [5.08, 10.03, 17.89], [3.63, 12.42, 18.09], [3.63, 7.6, 18.11], [5.08, 11.61, 18.59], [3.63, 14.98, 19.82], [5.08, 11.42, 20.29], [5.08, 14.18, 20.38], [3.63, 8.98, 20.48], [5.09, 9.82, 20.92], [5.08, 12.75, 21.42], [3.63, 12.72, 22.4], [5.09, 10.03, 22.62], [3.64, 9.91, 23.54], [3.63, 12.57, 24.19], [5.07, 13.45, 24.63], [3.61, 8.24, 24.03], [3.66, 10.98, 24.89], [5.11, 7.73, 24.66], [4.83, -0.0, 37.7], [2.06, 0.58, 37.32], [0.45, -0.02, 36.43], [3.57, 0.05, 36.26], [2.02, 14.09, 35.55], [4.99, 14.06, 35.37], [0.54, 1.45, 35.25], [3.59, 1.53, 35.1], [1.88, 12.63, 34.15], [5.14, 2.45, 34.01], [3.47, 13.54, 33.17], [0.69, 13.69, 33.0], [2.06, 0.98, 32.96], [5.05, 0.89, 32.77], [3.38, 15.09, 31.9], [0.84, 0.0, 31.72], [4.96, 14.14, 30.78], [2.17, 14.05, 30.66], [3.54, 1.49, 30.77], [0.69, 1.63, 30.62], [4.86, 12.53, 29.5], [2.33, 2.5, 29.61], [0.68, 13.48, 28.44], [3.63, 13.55, 28.25], [5.04, 0.96, 28.55], [2.15, 0.86, 28.58], [0.67, -0.04, 27.65], [3.62, 0.04, 27.55], [2.08, 0.28, 26.27], [5.12, 0.35, 26.25], [4.83, 5.06, 37.7], [2.06, 5.64, 37.32], [0.45, 5.04, 36.43], [3.57, 5.11, 36.26], [2.02, 3.96, 35.55], [4.99, 3.93, 35.37], [0.54, 6.51, 35.25], [3.59, 6.59, 35.1], [1.88, 2.5, 34.15], [5.14, 7.51, 34.01], [3.47, 3.41, 33.17], [0.69, 3.56, 33.0], [2.06, 6.05, 32.96], [5.05, 5.95, 32.77], [3.38, 4.96, 31.9], [0.84, 5.07, 31.72], [4.93, 4.13, 30.9], [2.18, 4.02, 30.72], [3.52, 6.53, 30.57], [0.84, 6.62, 30.49], [4.81, 2.59, 29.72], [2.32, 7.57, 29.36], [0.62, 3.46, 28.87], [3.55, 3.4, 28.32], [5.3, 6.26, 28.44], [2.27, 6.01, 27.95], [0.68, 4.83, 27.62], [3.02, 4.46, 26.62], [1.57, 3.34, 26.66], [5.01, 4.69, 26.65], [4.83, 10.12, 37.7], [2.06, 10.71, 37.32], [0.45, 10.11, 36.43], [3.57, 10.18, 36.26], [2.02, 9.02, 35.55], [4.99, 8.99, 35.37], [0.54, 11.58, 35.25], [3.59, 11.66, 35.1], [1.88, 7.57, 34.15], [5.14, 12.57, 34.01], [3.47, 8.48, 33.17], [0.69, 8.62, 33.0], [2.06, 11.11, 32.96], [5.05, 11.02, 32.77], [3.38, 10.03, 31.9], [0.84, 10.13, 31.72], [5.02, 9.12, 30.85], [2.18, 9.02, 30.69], [3.55, 11.45, 30.54], [0.74, 11.59, 30.36], [4.88, 7.63, 29.52], [2.34, 12.43, 29.34], [0.69, 8.65, 28.49], [3.67, 8.71, 28.37], [5.06, 11.17, 27.96], [2.23, 11.06, 27.82], [0.56, 9.95, 26.99], [3.83, 10.02, 26.88], [2.18, 8.75, 26.21], [5.11, 8.58, 26.12]], "largest_force_eV_per_A": 0.057}, "notes_on_the_results": {"warnings": ["The slab of Si₃N₄ carries a field, by which its levels are put 0.46 eV higher at the interface than in its middle. The values are less sure for that.", "Alone, the slab of Si₃N₄ has states deep in its gap, as a face that isn't fully reconstructed does. Its bare levels, the dipole and the work may therefore be far from a real surface's, and so may the line-up where the crystals hardly bond.", "The joined cell has rearranged, moving an atom of O in MoO₂ by 1.5 Å, and another search could end elsewhere."]}, "run_times": ["structure search with the learned potential PET-MAD and D3 (258 atoms): 1,492 s on 16 vCPUs (AMD EPYC).", "r²SCAN+rVV10 potentials and edges of a bulk crystal in our DFT code (14 atoms): 7 s on 16 vCPUs (AMD EPYC).", "HSE06 band edges of a bulk crystal in our DFT code (14 atoms): 12 s on 16 vCPUs (AMD EPYC).", "r²SCAN+rVV10 relaxation of a slab in our DFT code, 3 runs (90 to 258 atoms): 159 to 2,288 s each on 16 vCPUs (AMD EPYC).", "r²SCAN+rVV10 single point of a slab in our DFT code, 3 runs (90 to 258 atoms): 65 to 422 s each on 16 vCPUs (AMD EPYC)."]}